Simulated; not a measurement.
{"formula": "Rb3CdSn4", "space_group": "Pmmn", "property": "plasma frequency and Fermi velocity", "method": {"name": "r²SCAN", "program": "The DFT code and BoltzTraP2 26.3.1", "known_error": "In our tests on 28 metals, its plasma frequencies missed the measured ones by 13% in the median and were mostly too high, most of all in the magnets Fe and FeSn, at 1.7 and 2.6 times the measured."}, "notes": ["BoltzTraP2 interpolated the bands from 416 irreducible k-points. The sums over the Fermi surface are at 300 K, without spin–orbit coupling. The plasma frequency is Drude's, unscreened. All electrons are taken to have one mean free path λ, which isn't calculated. Correlations that make electrons heavier are left out."], "values": {"plasma_frequency_eV": 2.42, "rms_fermi_velocity_1e5_m_per_s": 5.58, "resistivity_times_mean_free_path_1e-16_ohm_m2": 57.3, "lowest_plasma_frequency_eV": 0.73, "highest_plasma_frequency_eV": 3.66, "resistivity_times_mean_free_path_along_best_axis_1e-16_ohm_m2": 33.7, "resistivity_times_mean_free_path_along_worst_axis_1e-16_ohm_m2": 279}, "structure": {"origin_choice": 2, "cell": {"a": 7.25, "b": 13.621, "c": 6.59}, "sites": [["Rb", "2a", 0.25, 0.25, 0.0564], ["Rb", "4e", 0.25, 0.0086, 0.6783], ["Cd", "2b", 0.25, 0.75, 0.7985], ["Sn", "4e", 0.25, 0.6373, 0.1837], ["Sn", "4f", 0.5006, 0.25, 0.5487]], "relaxed_in": "r²SCAN", "starting_structure": "a guess, made by putting other elements into another crystal's structure, and relaxing or resizing it with learned potentials"}, "ground_state": {"method": "r²SCAN", "program": "dft", "energy_above_hull_meV_per_atom": 19, "magnetic_order": "none"}, "notes_on_the_results": {"notes": ["The plasma frequency is 3.66 eV along a, 1.91 along c and 0.73 along b, with a root mean square of 2.42. On their own k-mesh, these sums have 0.29 states per eV and atom at the Fermi level.", "The resistivity times λ is 33.7 × 10⁻¹⁶ Ω m² along a, 52.5 along c and 279 along b, with a harmonic mean of 57.3."]}, "run_times": {"this_property": ["r²SCAN single point with band energies, 7 runs (16 atoms, 72 k-points): from 28 s (bands at 33 k-points) to 2.2 min (bands at 320 k-points) on 16 vCPUs, summing to 7.7 min.", "BoltzTraP2, band interpolation and Boltzmann transport, 4 runs (16 atoms, 6 bands): from 2 s (33 irreducible k-points) to 4 s (416 irreducible k-points) on 4 vCPUs (AMD EPYC), summing to 11 s.", "Together these used 2.1 vCPU-hours."]}}